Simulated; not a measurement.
{"material": "Fm-3m AcH₂(110) on Pbam Ca₂SnO₄(010)", "family": "metals on semiconductors and insulators", "design": {"substrate": "Ca2SnO4", "film": "AcH2", "fit": 1}, "method": "One abrupt interface between two stoichiometric slabs in vacuum, at 0 K, with the film strained to the substrate. Indices are on the axes of each space group's standard setting. Each crystal was relaxed beforehand in r²SCAN+rVV10 in VASP. The learned potential PET-MAD ranked its faces and endings, and with D3 chose the arrangement, and but for magnetic metals and some other magnets set the film's thinning and inner displacements and each slab's far face, which DFT holds as they are. r²SCAN+rVV10 in our DFT code (PAW, 480 eV, dipole correction) relaxed up to 6 Å on each side of the interface, and the same atoms of each slab alone, for up to three pairs of endings. The values are those of the pair with the highest work of separation less the cost of its two cuts, which is the potential's less what the bare slabs gain in DFT. Band edges are those of the unstrained bulk crystals in HSE06, plus any spin–orbit shift from r²SCAN in VASP, lined up by the atoms' potentials in each slab's middle, and followed to the interface along any field there.", "check_against_measurements": {"summary": "The barriers were compared with published measurements on 249 pairs, whatever face was measured and with a pair's two barriers related by its measured gap, and were 0.45 eV off for electrons and 0.53 for holes (root mean square), with the largest misses on wide gaps. Their differences between two substrates under one metal beat predicting none, though for electrons only narrowly without the gaps of over 5 eV, but those between two metals on one substrate didn't: they were 0.44 eV off against 0.38, though 70% of those measured at 0.2 eV or more had the right sign. The works were compared with those of 62 pairs, mostly from liquid drops on ceramics or glass and then raised by 28% (the median by which the solid metals' calculated surface energies exceed their liquids' measured surface tensions), and were 0.76 J/m² too high on average, most of all on nitrides, SiC and diamond, and their differences were worse than predicting none (1.04 against 0.54 J/m²). The dipole is unchecked. Where two metals' barriers were calculated to differ by 0.65 eV or more, the measured difference was typically a third of that, so a ranking of metals is the calculation's, and may not hold in real contacts. The 25 electron barriers that were calculated at 0.6 eV or less, with 1.5 eV or more for holes, were 0.5 eV too low on average. About a fifth of the library was added after this comparison: most of its magnets, ordered alloys and semimetals, every crystal of over 24 atoms, and those with Pr, Nd or a noble gas. Eleven electron barriers with those metals, seven of them Cr's, were then 0.77 eV off, or 0.43 without Cr on BN, which was 2.2 eV too low. Three more were stopped unfinished.", "properties": {"electron barrier": {"bar": "missed, with an error in a change of substrate of 0.63 eV, against a bar of 0.40 and 1.31 for predicting no change", "least_change_taken_as_resolved": "0.65 eV"}, "hole barrier": {"bar": "missed, with an error in a change of substrate of 0.80 eV, against a bar of 0.40 and 1.71 for predicting no change", "least_change_taken_as_resolved": "0.8 eV"}}, "failed": {"a barrier's change between two metals on one substrate": "an error of 0.44 eV, against a bar of 0.40 and 0.38 for predicting no change", "work of separation": "an error in a change of 1.04 J/m², against a bar of 0.45 and 0.54 for predicting no change"}}, "known_limit": "Against measurements of liquid metals on crystals with a gap, this method's works of separation did worse than predicting no change. They are those of ideal, clean faces, and can be many times the measured ones, above all on diamond, SiC and nitrides.", "warnings": ["Nothing tests how far the two crystals would react in time, or whether this interface could be grown. Other faces, endings or oxygen contents can give very different values."], "caution": "Some of these results are doubtful; see the notes after them.", "substrate": {"formula": "Ca2SnO4", "space_group": "Pbam", "lattice_lengths_A": [5.748, 9.68, 3.268], "face": "(010)", "cells_in_the_ending": 1, "outer_planes_before_relaxing": "O, Sn at 0.5 Å, O at 1.0 Å, CaO at 2.3 Å", "on_the_relaxed_bare_face": "each element's outermost atom lies at a depth of 0.0 Å for O, 0.6 Å for Sn and 2.2 Å for Ca", "hse06_gap_eV": 4.47, "r2scan_rvv10_gap_without_spin_orbit_coupling_eV": 3.46, "spin_orbit_coupling_included": true, "bare_ionisation_energy_eV": 7.91, "bare_electron_affinity_eV": 3.43}, "film": {"formula": "AcH2", "space_group": "Fm-3m", "lattice_lengths_A": [5.901, 5.901, 5.901], "face": "(110)", "cells_in_the_ending": 1, "outer_planes_before_relaxing": "AcH₂, AcH₂ at 2.1 Å", "on_the_relaxed_bare_face": "each element's outermost atom lies at a depth of 0.0 Å for H and 0.1 Å for Ac", "note": "The lattice lengths are the unstrained crystal's, and the bare levels the strained film's.", "bare_work_function_eV": 1.89}, "fit": "3 cells of AcH₂(110) on 4 of Ca₂SnO₄(010), with [001] along [100], in 75.1 Å² and 166 atoms; the film is strained by +4.4% and −2.6% in the plane and +0.4% along its normal", "values": {"electron_barrier_eV": 0.97, "hole_barrier_eV": 3.51, "work_of_separation_J_per_m2": 2.83, "shortest_distance_across_A": 1.96, "interface_dipole_eV": -2.51}, "standard_errors": {}, "definitions": {"electron_barrier_eV": "The substrate's conduction edge less the Fermi level.", "hole_barrier_eV": "The Fermi level less the substrate's valence edge.", "work_of_separation_J_per_m2": "The energy to part the interface into two relaxed slabs, with the film still strained.", "shortest_distance_across_A": "The shortest distance between an atom of the substrate and one of the film.", "interface_dipole_eV": "How far joining raises the film's levels against the substrate's, from where a common vacuum level puts them."}, "search": ["the learned potential PET-MAD, with D3's dispersion, relaxed 30 placings of 3 pairs of endings, and has a work of separation of 2.64 J/m² for this one", "Ca₂SnO₄ ends, before relaxing and in one cell of its face, in O, Sn at 0.5 Å, O at 1.0 Å, CaO at 2.3 Å", "AcH₂ ends, before relaxing and in one cell of its face, in AcH₂, AcH₂ at 2.1 Å"], "other_endings": ["in the same DFT with Ca₂SnO₄ ending in CaO, O at 1.4 Å, Sn at 1.9 Å, O at 2.3 Å, which ranks 1.18 J/m² behind: electron barrier 0.22 eV, hole barrier 4.26 eV, dipole +0.14 eV and work of separation 1.65 J/m², with a bare ionisation energy of 6.01 eV for Ca₂SnO₄ and Ac–O nearest across (its joined cell's furthest atom, of H, moved 0.44 Å; less sure, for charge in r²SCAN's own bands)", "in the same DFT with Ca₂SnO₄ ending in CaO, CaO at 1.3 Å, O at 2.6 Å, which ranks 1.19 J/m² behind: electron barrier 0.10 eV, hole barrier 4.38 eV, dipole +0.21 eV and work of separation 1.65 J/m², with a bare ionisation energy of 6.05 eV for Ca₂SnO₄ and H–Ca nearest across (its joined cell's furthest atom, of H, moved 0.39 Å; less sure, for charge in r²SCAN's own bands)"], "bonding": "shortest distance across 1.96 Å (H–Sn, the film's atom first); contacts within 1.17 times their covalent radii and 0.7 Å of both atoms' shortest: H–Sn 1.3 per nm² at 1.96 Å, Ac–O 9.3 per nm² at 2.31–2.51 Å, Ac–Sn 1.3 per nm² at 3.79 Å", "structure": {"cell_A": [[0.0, 5.748, 0.0], [-13.072, 0.0, 0.0], [0.0, 0.0, 43.2]], "symbols": "Ca O O Ca O Sn O Ca O O Ca O Sn O Ca O O Ca O Sn O Ca O O Ca O Sn O Ca O O Ca O Sn O Ca O O Ca O Sn O Ca O O Ca O Sn O Ca O O Ca O Sn O Ca O O Ca O Sn O Ca O O Ca O Sn O Ca O O Ca O Sn O Ca O O Ca O Sn O Ca O O Ca O Sn O Ca O O Ca O Sn O Ca O O Ca O Sn O Ca O O Ca O Sn O Ac H H Ac H H Ac H H Ac H H Ac H H Ac H H Ac H H Ac H H Ac H H Ac H H Ac H H Ac H H Ac H H Ac H H Ac H H Ac H H Ac H H Ac H H", "substrate_atoms": 112, "positions_from_the_learned_potential_A": [[-9.8, 2.17, 6.83], [-8.17, 0.71, 6.83], [-8.17, 3.59, 7.81], [-9.8, 5.29, 7.95], [-9.8, 1.56, 9.27], [-8.17, 2.86, 9.71], [-9.8, 4.16, 10.18], [-9.8, 0.4, 11.47], [-8.17, 2.09, 11.58], [-8.17, 4.96, 12.68], [-9.8, 3.28, 12.79], [-9.8, 1.31, 14.07], [-8.17, 0.0, 14.55], [-9.8, 4.44, 15.02], [-9.8, 2.47, 16.31], [-8.17, 0.79, 16.42], [-8.17, 3.66, 17.52], [-9.8, 5.35, 17.63], [-9.8, 1.57, 18.91], [-8.17, 2.87, 19.39], [-9.8, 4.15, 19.85], [-9.77, 0.39, 20.95], [-8.18, 2.08, 21.27], [-8.28, 5.02, 22.33], [-9.79, 3.24, 22.43], [-9.8, 1.4, 24.04], [-8.26, 5.7, 24.22], [-9.96, 4.47, 24.73], [-6.54, 2.17, 6.83], [-4.9, 0.71, 6.83], [-4.9, 3.59, 7.81], [-6.54, 5.29, 7.95], [-6.54, 1.56, 9.27], [-4.9, 2.86, 9.71], [-6.54, 4.16, 10.18], [-6.54, 0.4, 11.47], [-4.9, 2.09, 11.58], [-4.9, 4.96, 12.68], [-6.54, 3.28, 12.79], [-6.54, 1.31, 14.07], [-4.9, 0.0, 14.55], [-6.54, 4.44, 15.02], [-6.54, 2.47, 16.31], [-4.9, 0.79, 16.42], [-4.9, 3.66, 17.52], [-6.54, 5.35, 17.63], [-6.54, 1.57, 18.91], [-4.9, 2.87, 19.39], [-6.54, 4.18, 19.92], [-6.53, 0.42, 21.16], [-4.93, 2.1, 21.28], [-4.97, 5.04, 22.56], [-6.56, 3.31, 22.47], [-6.77, 1.35, 23.91], [-4.86, 0.03, 24.47], [-6.93, 4.22, 24.62], [-3.27, 2.17, 6.83], [-1.63, 0.71, 6.83], [-1.63, 3.59, 7.81], [-3.27, 5.29, 7.95], [-3.27, 1.56, 9.27], [-1.63, 2.86, 9.71], [-3.27, 4.16, 10.18], [-3.27, 0.4, 11.47], [-1.63, 2.09, 11.58], [-1.63, 4.96, 12.68], [-3.27, 3.28, 12.79], [-3.27, 1.31, 14.07], [-1.63, 0.0, 14.55], [-3.27, 4.44, 15.02], [-3.27, 2.47, 16.31], [-1.63, 0.79, 16.42], [-1.63, 3.66, 17.52], [-3.27, 5.35, 17.63], [-3.27, 1.57, 18.91], [-1.63, 2.87, 19.39], [-3.27, 4.18, 19.94], [-3.27, 0.45, 21.27], [-1.61, 2.11, 21.29], [-1.53, 5.08, 22.45], [-3.29, 3.34, 22.44], [-3.37, 1.42, 23.8], [-1.58, 5.67, 24.42], [-3.13, 4.25, 24.57], [-13.07, 2.17, 6.83], [-11.44, 0.71, 6.83], [-11.44, 3.59, 7.81], [-13.07, 5.29, 7.95], [-0.0, 1.56, 9.27], [-11.44, 2.86, 9.71], [-13.07, 4.16, 10.18], [0.0, 0.4, 11.47], [-11.44, 2.09, 11.58], [-11.44, 4.96, 12.68], [0.0, 3.28, 12.79], [0.0, 1.31, 14.07], [-11.44, 0.0, 14.55], [0.0, 4.44, 15.02], [0.0, 2.47, 16.31], [-11.44, 0.79, 16.42], [-11.44, 3.66, 17.52], [0.0, 5.35, 17.63], [0.0, 1.57, 18.91], [-11.44, 2.87, 19.39], [-0.0, 4.16, 19.88], [-0.02, 0.41, 21.01], [-11.42, 2.06, 21.26], [-11.38, 4.99, 22.13], [-13.06, 3.32, 22.4], [-12.57, 1.64, 24.0], [-11.36, 0.05, 23.92], [-12.71, 4.44, 24.56], [-0.54, 5.36, 36.37], [-11.44, 0.91, 36.36], [-11.43, 4.07, 36.37], [-11.44, 2.49, 34.41], [-0.55, 3.91, 34.43], [-0.54, 1.06, 34.43], [-0.54, 5.36, 32.32], [-11.44, 1.02, 32.35], [-11.44, 3.95, 32.35], [-11.42, 2.51, 30.32], [-0.56, 3.9, 30.27], [-0.54, 1.14, 30.3], [-0.57, 5.46, 28.24], [-11.41, 1.07, 28.15], [-11.51, 4.05, 28.18], [-11.59, 2.8, 25.91], [-0.76, 3.73, 26.62], [-0.48, 1.49, 26.67], [-4.9, 5.36, 36.37], [-2.72, 0.91, 36.36], [-2.72, 4.07, 36.37], [-2.72, 2.49, 34.41], [-4.91, 3.91, 34.43], [-4.9, 1.06, 34.43], [-4.9, 5.36, 32.32], [-2.73, 1.02, 32.35], [-2.72, 3.95, 32.35], [-2.76, 2.48, 30.35], [-4.91, 3.91, 30.3], [-4.9, 1.05, 30.35], [-4.9, 5.38, 28.28], [-2.73, 0.98, 28.26], [-2.75, 4.01, 28.25], [-2.78, 2.48, 26.07], [-4.91, 3.72, 26.46], [-5.06, 2.18, 28.17], [-9.26, 5.36, 36.37], [-7.08, 0.91, 36.36], [-7.08, 4.07, 36.37], [-7.08, 2.49, 34.41], [-9.26, 3.91, 34.43], [-9.26, 1.06, 34.43], [-9.26, 5.36, 32.32], [-7.08, 1.02, 32.35], [-7.08, 3.95, 32.35], [-7.03, 2.46, 30.31], [-9.24, 3.9, 30.24], [-9.25, 1.07, 30.23], [-9.29, 5.36, 28.26], [-7.17, 0.93, 28.28], [-7.1, 4.04, 28.21], [-6.94, 2.49, 26.14], [-9.26, 2.79, 27.4], [-8.27, 0.39, 26.07]], "relaxed_positions_A": [[-9.8, 2.17, 6.83], [-8.17, 0.71, 6.83], [-8.17, 3.59, 7.81], [-9.8, 5.29, 7.95], [-9.8, 1.56, 9.27], [-8.17, 2.86, 9.71], [-9.8, 4.16, 10.18], [-9.8, 0.4, 11.47], [-8.17, 2.09, 11.58], [-8.17, 4.96, 12.68], [-9.8, 3.28, 12.79], [-9.8, 1.31, 14.07], [-8.17, 0.0, 14.55], [-9.8, 4.44, 15.02], [-9.8, 2.47, 16.31], [-8.17, 0.79, 16.42], [-8.17, 3.66, 17.52], [-9.8, 5.35, 17.63], [-9.8, 1.57, 18.91], [-8.17, 2.87, 19.39], [-9.81, 4.17, 19.82], [-9.81, 0.35, 21.08], [-8.17, 2.05, 21.23], [-8.2, 4.9, 22.2], [-9.79, 3.17, 22.5], [-9.68, 1.23, 23.85], [-8.2, 5.6, 24.07], [-9.49, 4.06, 24.78], [-6.54, 2.17, 6.83], [-4.9, 0.71, 6.83], [-4.9, 3.59, 7.81], [-6.54, 5.29, 7.95], [-6.54, 1.56, 9.27], [-4.9, 2.86, 9.71], [-6.54, 4.16, 10.18], [-6.54, 0.4, 11.47], [-4.9, 2.09, 11.58], [-4.9, 4.96, 12.68], [-6.54, 3.28, 12.79], [-6.54, 1.31, 14.07], [-4.9, 0.0, 14.55], [-6.54, 4.44, 15.02], [-6.54, 2.47, 16.31], [-4.9, 0.79, 16.42], [-4.9, 3.66, 17.52], [-6.54, 5.35, 17.63], [-6.54, 1.57, 18.91], [-4.9, 2.87, 19.39], [-6.52, 4.17, 19.87], [-6.52, 0.4, 21.13], [-4.89, 2.11, 21.26], [-4.92, 5.07, 22.46], [-6.51, 3.29, 22.36], [-6.8, 1.36, 23.8], [-4.96, -0.02, 24.42], [-6.66, 4.3, 24.45], [-3.27, 2.17, 6.83], [-1.63, 0.71, 6.83], [-1.63, 3.59, 7.81], [-3.27, 5.29, 7.95], [-3.27, 1.56, 9.27], [-1.63, 2.86, 9.71], [-3.27, 4.16, 10.18], [-3.27, 0.4, 11.47], [-1.63, 2.09, 11.58], [-1.63, 4.96, 12.68], [-3.27, 3.28, 12.79], [-3.27, 1.31, 14.07], [-1.63, 0.0, 14.55], [-3.27, 4.44, 15.02], [-3.27, 2.47, 16.31], [-1.63, 0.79, 16.42], [-1.63, 3.66, 17.52], [-3.27, 5.35, 17.63], [-3.27, 1.57, 18.91], [-1.63, 2.87, 19.39], [-3.27, 4.19, 19.9], [-3.25, 0.45, 21.26], [-1.62, 2.12, 21.27], [-1.6, 5.09, 22.47], [-3.25, 3.37, 22.45], [-3.27, 1.43, 23.81], [-1.57, 5.74, 24.42], [-3.26, 4.34, 24.62], [-13.07, 2.17, 6.83], [-11.44, 0.71, 6.83], [-11.44, 3.59, 7.81], [-13.07, 5.29, 7.95], [-0.0, 1.56, 9.27], [-11.44, 2.86, 9.71], [-13.07, 4.16, 10.18], [0.0, 0.4, 11.47], [-11.44, 2.09, 11.58], [-11.44, 4.96, 12.68], [0.0, 3.28, 12.79], [0.0, 1.31, 14.07], [-11.44, 0.0, 14.55], [0.0, 4.44, 15.02], [0.0, 2.47, 16.31], [-11.44, 0.79, 16.42], [-11.44, 3.66, 17.52], [0.0, 5.35, 17.63], [0.0, 1.57, 18.91], [-11.44, 2.87, 19.39], [0.01, 4.19, 19.9], [0.03, 0.43, 21.25], [-11.41, 2.08, 21.24], [-11.31, 4.94, 22.46], [-13.05, 3.32, 22.39], [-12.8, 1.38, 23.77], [-11.36, -0.1, 24.37], [-13.04, 4.23, 24.5], [-1.08, 5.28, 36.26], [-11.98, 0.82, 36.24], [-11.97, 3.98, 36.25], [-11.98, 2.4, 34.29], [-1.09, 3.82, 34.32], [-1.08, 0.98, 34.32], [-1.08, 5.27, 32.2], [-11.98, 0.93, 32.23], [-11.98, 3.87, 32.23], [-12.03, 2.41, 30.1], [-1.09, 3.83, 30.18], [-1.09, 0.98, 30.26], [-1.1, 5.32, 28.14], [-11.98, 0.88, 28.07], [-11.97, 4.01, 28.07], [-12.29, 2.56, 25.92], [-1.29, 3.6, 26.51], [-1.02, 2.15, 28.27], [-5.44, 5.28, 36.26], [-3.26, 0.82, 36.24], [-3.26, 3.98, 36.25], [-3.26, 2.4, 34.29], [-5.45, 3.82, 34.32], [-5.44, 0.98, 34.32], [-5.44, 5.27, 32.2], [-3.27, 0.93, 32.23], [-3.26, 3.87, 32.23], [-3.28, 2.38, 30.1], [-5.43, 3.85, 30.17], [-5.44, 0.97, 30.25], [-5.46, 5.32, 28.1], [-3.25, 0.79, 28.11], [-3.28, 4.01, 28.16], [-3.35, 2.48, 26.01], [-5.46, 3.56, 26.48], [-5.27, 2.16, 28.34], [-9.8, 5.28, 36.26], [-7.62, 0.82, 36.24], [-7.62, 3.98, 36.25], [-7.62, 2.4, 34.29], [-9.8, 3.82, 34.32], [-9.8, 0.98, 34.32], [-9.8, 5.27, 32.2], [-7.62, 0.93, 32.23], [-7.62, 3.87, 32.23], [-7.55, 2.42, 30.12], [-9.8, 3.87, 29.99], [-9.8, 0.99, 30.0], [-9.82, 5.41, 27.83], [-7.65, 0.96, 28.1], [-7.68, 3.99, 28.04], [-7.71, 2.63, 25.77], [-9.93, 2.31, 27.31], [-8.14, 0.19, 26.0]], "largest_force_eV_per_A": 0.276}, "notes_on_the_results": {"warnings": ["The joined cell has rearranged, moving an atom of H in AcH₂ by 2.6 Å, and another search could end elsewhere.", "In the joined cell, through much of the slab of AcH₂, some distances between neighbours have changed by about 0.6 Å beyond any strain, so it may no longer have the structure that is named.", "Relaxation hadn't settled in the joined cell (0.28 eV/Å)."]}, "run_times": ["structure search with the learned potential PET-MAD and D3 (166 atoms): 556 s on 16 vCPUs (AMD EPYC).", "r²SCAN+rVV10 potentials and edges of a bulk crystal in our DFT code (14 atoms): 17 s on 16 vCPUs (Intel Xeon).", "HSE06 band edges of a bulk crystal in our DFT code (14 atoms): 13 s on 16 vCPUs (AMD EPYC).", "r²SCAN+rVV10 relaxation of a slab in our DFT code, 7 runs (54 to 166 atoms): 181 to 4,817 s each on 16 vCPUs (AMD EPYC, Intel Xeon).", "r²SCAN+rVV10 single point of a slab in our DFT code, 3 runs (166 atoms): 617 to 803 s each on 60 vCPUs (Intel Xeon).", "r²SCAN+rVV10 relaxation of a slab in our DFT code, 3 runs (112 atoms): 152 to 238 s each on 16 vCPUs (AMD EPYC, Intel Xeon).", "r²SCAN+rVV10 single point of a slab in our DFT code, 3 runs (112 atoms): 284 to 493 s each on 16 vCPUs (Intel Xeon).", "r²SCAN+rVV10 single point of a slab in our DFT code (54 atoms): 513 s on 16 vCPUs (Intel Xeon)."]}